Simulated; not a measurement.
{"subject": "Diffusion of Ti along the Σ3 (111)[1-10] symmetric tilt boundary of W (bcc)", "series": ["Solutes and the host's own atoms diffusing along the Σ3 (111)[1-10] symmetric tilt boundary of W (bcc), in which the moving element changes", "Diffusion of Ti along grain boundaries of W (bcc), in which the boundary changes", "Diffusion of Ti along the Σ3 (111)[1-10] symmetric tilt boundary of metals, in which the host changes"], "method": "Plane-wave PAW r²SCAN, at a cutoff of 360 eV, with no spin–orbit coupling, zero-point energy, tunnelling or entropy. The periodic cell has 120 sites and one defect, 9.0 Å from its images. Its size is fixed, as are the atoms at its second boundary, 14.1 Å away. The perfect crystal's cell has 128 sites, and meshes that are about as dense. A learned potential proposed the defect's forms and the hops between them, some of several atoms at once, within about 4.5 Å of the boundary. An optimiser of ours then relaxed on r²SCAN's forces the forms that might be lowest, and the forms and saddles of the lowest routes, aiming at 0.03 eV/Å, on 6 k-points and with a Gaussian smearing of 0.25 eV. Those runs had no spin. It passed by those of the host's hops that the potential, corrected by the case's DFT results, put about 0.3 eV or more under their route's top. Hops in which atoms pass from site to site in a ring round the cell were left out. Each relaxed hop was traced from end to end, in steps that move no atom by more than about 1 Å, so a short one may have no points but its ends and its top. No frequencies were calculated. Each energy is a single point on 30 k-points, with a search for lower electronic states, extrapolated from a smearing of 0.15 eV. There the program solves a few k-points and interpolates to the rest, and the search's trials take a coarser mesh. The other methods are such single points on r²SCAN's deciding structures, on 30 k-points, scaled to their own volume of W: PBEsol (330 eV, lengths × 0.9952) and RPBE (330 eV, lengths × 1.0091). Lengths, charges and moments are r²SCAN's. A route is a chain of hops that carries Ti on without end, at least partly along the named direction, and its migration barrier is its highest point over that defect's lowest form. A guest and its vacancy or extra atom travel together, within about half the cell's width, so routes on which they part are left out. Each activation energy counts from the lowest state in its own cell, so where the boundary binds the mover it can have a higher one than the crystal and still carry more. An activation energy adds the cost of forming that defect from the lowest state of Ti in the same cell, with the host's atoms taken from or given to the perfect crystal.", "known_errors": "In random cases without a gap, a second search, twice as hard and on another potential, changed the easiest direction's value by 0.03 eV on average (2% of the mean value), and by over 0.1 eV in 4 of 32, and the other direction's by 0.02 eV on average (1% of the mean value), and by over 0.1 eV in 3 of 32. In tests, mostly of metals' grain boundaries, a new search in a cell of about twice the area changed the easiest direction's value by 0.15 eV on average (8% of the mean value), and by over 0.1 eV in 7 of 12, and the other direction's by 0.13 eV on average (6% of the mean value), and by over 0.1 eV in 3 of 11. One ordered boundary or interface at 0 K isn't a real one, which is more disordered and has many routes.", "lab_check": "This sort missed its lab check, of activation energies in metals. Differences between guests in one metal were off by 0.41 eV, or 148% of their measured size. Differences between metals' self-diffusion were off by 0.50 eV, or 54% of their measured size. Most guests' measurements are of the triple product, which includes segregation, and were compared with the route's top over the guest in the perfect crystal. The median of three of our higher-energy boundaries stood for a polycrystal. Each was taken in its easiest direction, though a real polycrystal needs the harder ones too.", "clean_boundary": {"method": "r²SCAN", "crystal": "bcc", "sigma": 3, "disorientation_deg": 60.0, "energy_J_m2": 2.584, "excess_volume_A": 0.36, "work_of_separation_J_m2": 5.09, "roomiest_hole_radius_A": 2.16, "roomiest_hole_radius_in_the_bulk_A": 1.77, "repeat_in_coincidence_cells": 1, "found_by": "A search of 3,312 trials on interatomic potentials, ranked by the learned PET-MAD, varied the grains' slide, the boundary's number of atoms and its repeat, at the crystal's composition. r²SCAN relaxed the lowest candidates, and this is the lowest of those that ended soundly, or the simplest that ties with it. Another form lies within 3% of its energy."}, "in_the_perfect_crystal": [{"defect": "Ti on a site", "searched": {"PET-MAD": {"starts": 5, "forms": 1}, "r²SCAN": {"forms": 1}}, "forms": [{"form": "A", "Ti": {"neighbours_A": {"W": [2.75, 2.75, 2.75, 2.75, 2.75, 2.75, 2.75, 2.75, 3.16, 3.16, 3.16, 3.16, 3.16, 3.16]}, "next_atom_beyond_those_A": 4.48, "Voronoi_volume_A3": 16.0, "from_the_nearest_W_site_A": 0.0, "Bader_charge_e": 1.28}, "over_the_lowest_form_eV": {"r²SCAN": 0.0}}], "lowest_form_over_the_lowest_state_of_Ti_here_eV": {"r²SCAN": 0.0, "PBEsol": 0.0, "RPBE": 0.0}}, {"defect": "Ti in place of W, with one W vacancy", "searched": {"PET-MAD": {"starts": 25, "forms": 5, "paths": 15}, "r²SCAN": {"forms": 4, "paths": 2, "further_tops_looked_at": 1}}, "forms": [{"form": "A", "Ti": {"neighbours_A": {"W": [2.75, 2.75, 2.75, 2.75, 2.75, 2.75, 2.76, 2.77, 3.16, 3.16, 3.16, 3.16, 3.16, 3.17]}, "next_atom_beyond_those_A": 4.48, "Voronoi_volume_A3": 16.0, "from_the_nearest_W_site_A": 0.0, "Bader_charge_e": 1.28}, "emptiest_W_site_before_it_was_emptied": {"neighbours_A": {"W": [2.74, 2.74, 2.74, 2.74, 2.74, 2.74, 2.74, 2.74, 3.17, 3.17, 3.17, 3.17, 3.17, 3.17]}, "next_atom_beyond_those_A": 4.48, "Voronoi_volume_A3": 15.9}, "nearest_atom_to_that_site_now_A": 2.71, "Ti_to_that_A": 5.25, "over_the_lowest_form_eV": {"r²SCAN": 0.0}}, {"form": "B", "Ti": {"neighbours_A": {"W": [2.75, 2.75, 2.75, 2.75, 2.76, 2.76, 2.76, 2.76, 3.15, 3.15, 3.15, 3.15, 3.16, 3.17]}, "next_atom_beyond_those_A": 4.47, "Voronoi_volume_A3": 16.0, "from_the_nearest_W_site_A": 0.01, "Bader_charge_e": 1.28}, "emptiest_W_site_before_it_was_emptied": {"neighbours_A": {"W": [2.74, 2.74, 2.74, 2.74, 2.74, 2.74, 2.74, 2.74, 3.17, 3.17, 3.17, 3.17, 3.17, 3.17]}, "next_atom_beyond_those_A": 4.48, "Voronoi_volume_A3": 15.9}, "nearest_atom_to_that_site_now_A": 2.71, "Ti_to_that_A": 4.47, "over_the_lowest_form_eV": {"r²SCAN": 0.03}}, {"form": "C", "Ti": {"neighbours_A": {"W": [2.75, 2.75, 2.75, 2.75, 2.75, 2.75, 2.75, 2.79, 3.16, 3.16, 3.16, 3.16, 3.16, 3.16]}, "next_atom_beyond_those_A": 4.48, "Voronoi_volume_A3": 16.0, "from_the_nearest_W_site_A": 0.0, "Bader_charge_e": 1.27}, "emptiest_W_site_before_it_was_emptied": {"neighbours_A": {"W": [2.74, 2.74, 2.74, 2.74, 2.74, 2.74, 2.74, 2.74, 3.17, 3.17, 3.17, 3.17, 3.17, 3.17]}, "next_atom_beyond_those_A": 4.48, "Voronoi_volume_A3": 15.9}, "nearest_atom_to_that_site_now_A": 2.7, "Ti_to_that_A": 5.49, "over_the_lowest_form_eV": {"r²SCAN": 0.1}}, {"form": "D", "Ti": {"neighbours_A": {"W": [2.73, 2.73, 2.73, 2.77, 2.77, 2.78, 2.84, 3.09, 3.09, 3.09, 3.21, 3.21, 3.21]}, "next_atom_beyond_those_A": 4.37, "Voronoi_volume_A3": 17.8, "from_the_nearest_W_site_A": 0.1, "Bader_charge_e": 1.3}, "emptiest_W_site_before_it_was_emptied": {"neighbours_A": {"W": [2.74, 2.74, 2.74, 2.74, 2.74, 2.74, 2.74, 2.74, 3.17, 3.17, 3.17, 3.17, 3.17, 3.17]}, "next_atom_beyond_those_A": 4.48, "Voronoi_volume_A3": 15.9}, "nearest_atom_to_that_site_now_A": 2.64, "Ti_to_that_A": 2.64, "over_the_lowest_form_eV": {"r²SCAN": 0.11}}], "lowest_form_over_the_lowest_state_of_Ti_here_eV": {"r²SCAN": 3.6, "PBEsol": 3.44, "RPBE": 3.23}, "main_hops": [{"hop": 1, "between_forms": ["D", "D"], "atoms_that_move_A": [["Ti", 2.54]], "Ti_at_the_top": {"neighbours_A": {"W": [2.69, 2.69, 2.69, 2.69, 2.69, 2.69]}, "next_atom_beyond_those_A": 3.4, "Voronoi_volume_A3": 19.8, "Bader_charge_e": 1.25}, "top_over_its_two_ends_eV": {"r²SCAN": [1.26, 1.26]}, "top_over_the_lowest_form_eV": {"r²SCAN": 1.38}}, {"hop": 2, "between_forms": ["D", "B"], "atoms_that_move_A": [["W", 2.67]], "W_at_the_top": {"neighbours_A": {"W": [2.67, 2.67, 2.67, 2.69, 2.7, 2.7]}, "next_atom_beyond_those_A": 3.26, "Voronoi_volume_A3": 19.5, "Bader_charge_e": 0.07}, "top_over_its_two_ends_eV": {"r²SCAN": [1.85, 1.94]}, "top_over_the_lowest_form_eV": {"r²SCAN": 1.97}}], "lowest_route_in_any_direction": {"hops_in_a_repeat": 7, "repeat_A": 2.74, "highest_hop": 2, "migration_barrier_eV": {"r²SCAN": 1.97, "PBEsol": 1.85, "RPBE": 1.75}}}, {"defect": "Ti as an interstitial, or on a site beside an interstitial W atom", "not_calculated": "The learned potential put this defect's forms, and any routes that it found, over 1 eV above another's."}], "at_the_boundary": [{"defect": "Ti on a site", "searched": {"PET-MAD": {"starts": 21, "forms": 5}, "r²SCAN": {"forms": 3}}, "forms": [{"form": "A", "Ti": {"height_A": 0.0, "neighbours_A": {"W": [2.9, 2.9, 2.9, 2.9, 2.9, 2.9, 2.9, 2.9, 3.26, 3.27, 3.27, 3.27, 3.27, 3.27]}, "next_atom_beyond_those_A": 4.48, "Voronoi_volume_A3": 19.3, "from_the_nearest_W_site_A": 0.01, "Bader_charge_e": 1.37}, "over_the_lowest_form_eV": {"r²SCAN": 0.0}}, {"form": "B", "Ti": {"height_A": 1.86, "neighbours_A": {"W": [2.71, 2.71, 2.71, 2.79, 2.79, 2.79, 2.91, 3.19, 3.19, 3.19, 3.25, 3.25, 3.25]}, "next_atom_beyond_those_A": 3.86, "Voronoi_volume_A3": 17.9, "from_the_nearest_W_site_A": 0.14, "Bader_charge_e": 1.26}, "over_the_lowest_form_eV": {"r²SCAN": 0.03}}], "lowest_form_over_the_lowest_state_of_Ti_here_eV": {"r²SCAN": 0.0, "PBEsol": 0.0, "RPBE": 0.0}}, {"defect": "Ti in place of W, with one W vacancy", "searched": {"PET-MAD": {"starts": 86, "forms": 70, "paths": 151}, "r²SCAN": {"forms": 11, "paths": 8, "further_tops_looked_at": 1}}, "forms": [{"form": "A", "Ti": {"height_A": 1.6, "neighbours_A": {"W": [2.77, 2.77, 2.78, 2.79, 2.96, 2.97, 3.1, 3.14, 3.16, 3.21, 3.36, 3.48, 3.5, 3.51]}, "next_atom_beyond_those_A": 3.87, "Voronoi_volume_A3": 19.6, "from_the_nearest_W_site_A": 0.48, "Bader_charge_e": 1.32}, "emptiest_W_site_before_it_was_emptied": {"height_A": 1.24, "neighbours_A": {"W": [2.49, 2.62, 2.7, 2.7, 2.7, 2.87, 2.87, 2.87, 3.07, 3.07, 3.07]}, "next_atom_beyond_those_A": 4.15, "Voronoi_volume_A3": 16.0}, "nearest_atom_to_that_site_now_A": 2.03, "Ti_to_that_A": 2.36, "over_the_lowest_form_eV": {"r²SCAN": 0.0}}, {"form": "B", "Ti": {"height_A": 1.43, "neighbours_A": {"W": [2.45, 2.5, 2.71, 2.72, 2.72, 2.85, 2.9, 2.96, 2.99, 3.0, 3.0]}, "next_atom_beyond_those_A": 4.03, "Voronoi_volume_A3": 15.6, "from_the_nearest_W_site_A": 0.21, "Bader_charge_e": 1.12}, "emptiest_W_site_before_it_was_emptied": {"height_A": 1.24, "neighbours_A": {"W": [2.49, 2.62, 2.7, 2.7, 2.7, 2.87, 2.87, 2.87, 3.07, 3.07, 3.07]}, "next_atom_beyond_those_A": 4.15, "Voronoi_volume_A3": 16.0}, "nearest_atom_to_that_site_now_A": 2.19, "Ti_to_that_A": 4.43, "host_atoms_well_off_their_sites": 3, "over_the_lowest_form_eV": {"r²SCAN": 0.49}}, {"form": "C", "Ti": {"height_A": 1.37, "neighbours_A": {"W": [2.57, 2.6, 2.75, 2.78, 2.81, 2.82, 2.88, 2.9, 3.04, 3.05]}, "next_atom_beyond_those_A": 3.55, "Voronoi_volume_A3": 17.1, "from_the_nearest_W_site_A": 0.77, "Bader_charge_e": 1.24}, "emptiest_W_site_before_it_was_emptied": {"height_A": 2.0, "neighbours_A": {"W": [2.7, 2.7, 2.7, 2.74, 2.74, 2.74, 2.75, 3.19, 3.19, 3.19, 3.27, 3.27, 3.27]}, "next_atom_beyond_those_A": 4.0, "Voronoi_volume_A3": 17.4}, "nearest_atom_to_that_site_now_A": 1.64, "Ti_to_that_A": 1.93, "host_atoms_well_off_their_sites": 3, "over_the_lowest_form_eV": {"r²SCAN": 0.8}}, {"form": "D", "Ti": {"height_A": 1.36, "neighbours_A": {"W": [2.46, 2.49, 2.73, 2.73, 2.73, 2.88, 2.88, 2.88, 2.9, 2.91, 2.91]}, "next_atom_beyond_those_A": 4.13, "Voronoi_volume_A3": 15.3, "from_the_nearest_W_site_A": 0.11, "Bader_charge_e": 1.14}, "emptiest_W_site_before_it_was_emptied": {"height_A": 2.0, "neighbours_A": {"W": [2.7, 2.7, 2.7, 2.74, 2.74, 2.74, 2.75, 3.19, 3.19, 3.19, 3.27, 3.27, 3.27]}, "next_atom_beyond_those_A": 4.0, "Voronoi_volume_A3": 17.4}, "nearest_atom_to_that_site_now_A": 1.69, "Ti_to_that_A": 5.21, "host_atoms_well_off_their_sites": 4, "over_the_lowest_form_eV": {"r²SCAN": 0.81}}], "lowest_form_over_the_lowest_state_of_Ti_here_eV": {"r²SCAN": 1.36, "PBEsol": 1.32, "RPBE": 1.26}, "main_hops": [{"hop": 1, "between_forms": ["A", "C"], "atoms_that_move_A": [["Ti", 1.58], ["W", 1.12], ["W", 1.08], ["W", 0.83]], "Ti_at_the_top": {"height_A": 1.38, "neighbours_A": {"W": [2.67, 2.72, 2.72, 2.73, 2.74, 2.78, 2.79, 3.0, 3.24, 3.34, 3.39, 3.45]}, "next_atom_beyond_those_A": 4.12, "Voronoi_volume_A3": 17.7, "Bader_charge_e": 1.24}, "top_over_its_two_ends_eV": {"r²SCAN": [0.99, 0.18]}, "top_over_the_lowest_form_eV": {"r²SCAN": 0.99}}, {"hop": 2, "between_forms": ["D", "B"], "atoms_that_move_A": [["W", 1.44], ["W", 1.02], ["W", 0.9]], "W_at_the_top": {"height_A": 1.39, "neighbours_A": {"W": [2.65, 2.68, 2.72, 2.73, 2.75, 2.75, 2.85, 3.05, 3.35, 3.36, 3.41, 3.41]}, "next_atom_beyond_those_A": 4.13, "Voronoi_volume_A3": 18.0, "Bader_charge_e": 0.01}, "top_over_its_two_ends_eV": {"r²SCAN": [0.3, 0.61]}, "top_over_the_lowest_form_eV": {"r²SCAN": 1.1}}], "lowest_route_along_[1-10]": {"hops_in_a_repeat": 11, "repeat_A": {"[1-10]": 2.24, "[11-2]": 3.88}, "highest_hop": 2, "migration_barrier_eV": {"r²SCAN": 1.1, "PBEsol": 0.96, "RPBE": 0.98}}, "lowest_route_along_[11-2]": {"hops_in_a_repeat": 11, "repeat_A": {"[1-10]": 2.24, "[11-2]": 3.88}, "highest_hop": 2, "migration_barrier_eV": {"r²SCAN": 1.1, "PBEsol": 0.96, "RPBE": 0.98}}}, {"defect": "Ti as an interstitial, or on a site beside an interstitial W atom", "searched": {"PET-MAD": {"starts": 96, "forms": 18, "paths": 245}, "r²SCAN": {"forms": 5, "paths": 1, "further_tops_looked_at": 3}}, "forms": [{"form": "A", "Ti": {"height_A": 2.72, "neighbours_A": {"W": [2.3, 2.3, 2.65, 2.65, 2.65, 2.9, 2.9, 2.9, 2.9, 2.9, 2.9]}, "next_atom_beyond_those_A": 3.95, "Voronoi_volume_A3": 14.0, "from_the_nearest_W_site_A": 0.72, "Bader_charge_e": 0.99}, "W_atom_farthest_off_a_site": {"height_A": 0.42, "neighbours_A": {"Ti": [2.3], "W": [2.56, 2.7, 2.7, 2.7, 2.8, 2.8, 2.8, 3.05, 3.06, 3.06]}, "next_atom_beyond_those_A": 3.51, "Voronoi_volume_A3": 14.9, "from_the_nearest_W_site_A": 1.58}, "Ti_to_that_A": 2.3, "host_atoms_well_off_their_sites": 4, "over_the_lowest_form_eV": {"r²SCAN": 0.0}}, {"form": "B", "Ti": {"height_A": 2.73, "neighbours_A": {"W": [2.68, 2.8, 2.81, 2.96, 2.96, 2.96, 2.96, 2.98, 2.99, 3.25, 3.25, 3.25, 3.25]}, "next_atom_beyond_those_A": 3.56, "Voronoi_volume_A3": 18.7, "from_the_nearest_W_site_A": 0.21, "Bader_charge_e": 1.33}, "W_atom_farthest_off_a_site": {"height_A": 0.36, "neighbours_A": {"W": [2.35, 2.54, 2.69, 2.7, 2.7, 2.83, 2.83, 2.83, 3.03, 3.03, 3.04]}, "next_atom_beyond_those_A": 3.57, "Voronoi_volume_A3": 15.0, "from_the_nearest_W_site_A": 1.64}, "Ti_to_that_A": 3.58, "host_atoms_well_off_their_sites": 4, "over_the_lowest_form_eV": {"r²SCAN": 0.11}}], "lowest_form_over_the_lowest_state_of_Ti_here_eV": {"r²SCAN": 0.87, "PBEsol": 0.79, "RPBE": 0.93}, "main_hops": [{"hop": 1, "between_forms": ["A", "B"], "atoms_that_move_A": [["W", 2.54], ["Ti", 2.53]], "Ti_at_the_top": {"height_A": 2.72, "neighbours_A": {"W": [2.42, 2.52, 2.53, 2.7, 2.7, 2.86, 2.86, 3.05, 3.06]}, "next_atom_beyond_those_A": 3.5, "Voronoi_volume_A3": 17.1, "Bader_charge_e": 1.12}, "top_over_its_two_ends_eV": {"r²SCAN": [1.67, 1.56]}, "top_over_the_lowest_form_eV": {"r²SCAN": 1.67}}], "lowest_route_along_[1-10]": {"highest_hop": 1, "migration_barrier_eV": {"r²SCAN": 1.67, "PBEsol": 1.71, "RPBE": 1.47}}, "lowest_route_along_[11-2]": {"highest_hop": 1, "migration_barrier_eV": {"r²SCAN": 1.67, "PBEsol": 1.71, "RPBE": 1.47}}}], "result": {"in the perfect crystal": {"carried_in_r²SCAN_by": "Ti in place of W, with one W vacancy", "activation_energy_eV": {"r²SCAN": 5.57, "PBEsol": 5.29, "RPBE": 4.98}}, "along [1-10]": {"carried_in_r²SCAN_by": "Ti in place of W, with one W vacancy", "activation_energy_eV": {"r²SCAN": 2.46, "PBEsol": 2.27, "RPBE": 2.24}}, "along [11-2]": {"carried_in_r²SCAN_by": "Ti in place of W, with one W vacancy", "activation_energy_eV": {"r²SCAN": 2.46, "PBEsol": 2.27, "RPBE": 2.24}}, "segregation_energy_eV_negative_if_bound": {"r²SCAN": 0.07, "PBEsol": 0.18, "RPBE": 0.11}, "easiest_top_over_the_lowest_state_in_the_perfect_crystal_eV": {"r²SCAN": 2.53, "PBEsol": 2.45, "RPBE": 2.35}, "easiest_direction_less_the_perfect_crystal_eV": {"r²SCAN": -3.12, "PBEsol": -3.02, "RPBE": -2.74}, "agreement": "The methods agree on the sign. In r²SCAN, PBEsol and RPBE the activation energy is lower along the boundary. They span 0.38 eV, or 12% of the largest.", "with_the_segregation_energy_counted": {"about": "That difference plus the segregation energy is the change in the activation energy of the flux of Ti, while it's dilute and in equilibrium with the perfect crystal. A strongly bound one soon fills its sites, and then gains less.", "easiest_direction_less_the_perfect_crystal_eV": {"r²SCAN": -3.05, "PBEsol": -2.84, "RPBE": -2.63}, "agreement": "The methods agree on the sign. In r²SCAN, PBEsol and RPBE that flux has a lower activation energy along the boundary. They span 0.42 eV, or 14% of the largest."}, "log10_rates": {"about": "The common logarithm of (kT/h) exp(−E/kT), per second, with that activation energy as E. The prefactor is assumed, and entropies and correlation are left out, so it may be off by a few powers of ten.", "at_100_C": {"easiest direction": {"r²SCAN": -20.3, "PBEsol": -17.8, "RPBE": -17.4, "spread": 2.9}, "perfect crystal": {"r²SCAN": -62.3, "PBEsol": -58.6, "RPBE": -54.4, "spread": 7.9}}, "at_400_C": {"easiest direction": {"r²SCAN": -5.3, "PBEsol": -3.8, "RPBE": -3.6, "spread": 1.7}, "perfect crystal": {"r²SCAN": -28.6, "PBEsol": -26.5, "RPBE": -24.1, "spread": 4.5}}}}, "structures": {"of": "Ti in place of W, with one W vacancy, at the boundary, relaxed in r²SCAN", "cell_A": [[8.9633, 0.0, 0.0], [4.4816, 7.7624, 0.0], [0.0, 0.0, 28.1601]], "boundary_at_z_A": 14.08, "symbols": "W W W W W W W W W W W W W W W W W W W W W W W W W W W W W W W W W W W W W W W W W W W W W W W W W W W W W W W W W W W W W W W W W W W W W W W W W W W W W W W W W W W W W W W W W W W W W W W W W W W W W W W W W W W W W W W W W W W W W W Ti", "lowest_form_A": [[0.0, 0.0, 0.0], [4.48, 2.59, 1.24], [2.24, 1.29, 2.0], [2.24, 1.29, 26.16], [4.48, 2.59, 26.92], [2.24, 3.88, 0.0], [6.72, 6.47, 1.24], [4.48, 5.18, 2.0], [4.48, 5.18, 26.16], [6.72, 6.47, 26.92], [4.48, 0.0, 0.0], [8.96, 2.59, 1.24], [6.72, 1.29, 2.0], [6.72, 1.29, 26.16], [8.96, 2.59, 26.92], [6.72, 3.88, 0.0], [11.2, 6.47, 1.24], [8.96, 5.18, 2.0], [8.96, 5.18, 26.16], [11.2, 6.47, 26.92], [0.0, 0.0, 2.92], [4.49, 2.59, 3.88], [2.25, 1.3, 4.78], [0.01, 0.01, 5.69], [4.49, 2.6, 6.64], [2.26, 1.3, 7.55], [0.02, 0.01, 8.48], [4.49, 2.6, 9.39], [2.27, 1.32, 10.31], [0.05, 0.04, 11.23], [-0.06, -0.04, 14.06], [2.21, 1.27, 14.87], [4.42, 2.54, 15.96], [-0.0, -0.01, 16.89], [2.21, 1.27, 17.8], [4.45, 2.56, 18.76], [-0.01, -0.01, 19.68], [2.22, 1.28, 20.61], [4.47, 2.57, 21.52], [-0.01, -0.01, 22.46], [2.23, 1.28, 23.38], [4.47, 2.58, 24.28], [-0.0, -0.0, 25.24], [2.24, 3.88, 2.92], [6.73, 6.47, 3.88], [4.49, 5.18, 4.78], [2.25, 3.89, 5.7], [6.74, 6.48, 6.64], [4.5, 5.19, 7.54], [2.26, 3.9, 8.47], [6.74, 6.49, 9.38], [4.52, 5.18, 10.28], [2.25, 3.89, 11.23], [6.76, 6.73, 12.35], [4.53, 5.21, 12.84], [2.22, 3.92, 14.07], [4.43, 5.13, 15.28], [6.69, 6.48, 15.93], [2.21, 3.82, 16.91], [4.47, 5.15, 17.88], [6.7, 6.46, 18.76], [2.22, 3.86, 19.68], [4.46, 5.16, 20.62], [6.71, 6.46, 21.52], [2.23, 3.87, 22.47], [4.47, 5.16, 23.38], [6.72, 6.46, 24.28], [2.24, 3.88, 25.24], [4.49, 0.0, 2.92], [8.97, 2.59, 3.88], [6.73, 1.3, 4.78], [4.49, 0.01, 5.7], [8.98, 2.6, 6.64], [6.74, 1.31, 7.54], [4.51, 0.01, 8.47], [8.99, 2.6, 9.38], [6.74, 1.33, 10.28], [4.49, 0.01, 11.23], [9.21, 2.49, 12.37], [6.77, 1.32, 12.84], [4.51, -0.04, 14.07], [6.67, 1.25, 15.28], [8.96, 2.54, 15.94], [4.42, -0.02, 16.91], [6.7, 1.28, 17.88], [8.95, 2.56, 18.76], [4.46, -0.01, 19.68], [6.7, 1.28, 20.62], [8.95, 2.57, 21.52], [4.47, -0.01, 22.47], [6.71, 1.28, 23.38], [8.96, 2.58, 24.28], [4.48, -0.0, 25.24], [6.73, 3.88, 2.92], [11.21, 6.47, 3.88], [8.97, 5.18, 4.78], [6.73, 3.89, 5.69], [11.22, 6.48, 6.62], [8.98, 5.19, 7.54], [6.74, 3.9, 8.48], [11.23, 6.49, 9.37], [8.97, 5.18, 10.28], [6.75, 3.9, 11.22], [11.22, 6.48, 12.13], [8.96, 5.18, 12.84], [6.72, 3.87, 13.98], [8.96, 5.16, 15.29], [11.18, 6.44, 16.07], [6.7, 3.86, 16.91], [8.93, 5.15, 17.88], [11.18, 6.45, 18.78], [6.7, 3.86, 19.68], [8.95, 5.16, 20.62], [11.19, 6.45, 21.53], [6.71, 3.87, 22.47], [8.95, 5.16, 23.38], [11.2, 6.46, 24.28], [6.72, 3.88, 25.24], [4.26, 2.46, 12.48]], "top_of_the_easiest_route_A": [[0.0, 0.0, 0.0], [4.48, 2.59, 1.24], [2.24, 1.29, 2.0], [2.24, 1.29, 26.16], [4.48, 2.59, 26.92], [2.24, 3.88, 0.0], [6.72, 6.47, 1.24], [4.48, 5.18, 2.0], [4.48, 5.18, 26.16], [6.72, 6.47, 26.92], [4.48, 0.0, 0.0], [8.96, 2.59, 1.24], [6.72, 1.29, 2.0], [6.72, 1.29, 26.16], [8.96, 2.59, 26.92], [6.72, 3.88, 0.0], [11.2, 6.47, 1.24], [8.96, 5.18, 2.0], [8.96, 5.18, 26.16], [11.2, 6.47, 26.92], [-0.0, -0.01, 2.92], [4.48, 2.57, 3.88], [2.23, 1.27, 4.77], [-0.01, -0.03, 5.71], [4.47, 2.56, 6.64], [2.23, 1.26, 7.54], [-0.04, -0.06, 8.48], [4.46, 2.55, 9.42], [2.21, 1.25, 10.19], [0.04, 0.01, 11.28], [3.3, 5.89, 12.69], [0.08, 0.06, 14.14], [2.27, 1.35, 15.15], [4.51, 2.66, 15.98], [0.02, 0.04, 16.92], [2.27, 1.34, 17.84], [4.5, 2.63, 18.76], [0.02, 0.04, 19.67], [2.26, 1.33, 20.6], [4.5, 2.62, 21.52], [0.01, 0.02, 22.46], [2.25, 1.31, 23.38], [4.49, 2.6, 24.28], [0.0, 0.01, 25.24], [2.24, 3.88, 2.92], [6.71, 6.45, 3.88], [4.47, 5.15, 4.78], [2.23, 3.86, 5.7], [6.7, 6.44, 6.63], [4.46, 5.14, 7.57], [2.23, 3.86, 8.47], [6.68, 6.42, 9.39], [4.49, 5.07, 10.35], [2.23, 3.83, 11.25], [6.6, 6.32, 12.29], [4.56, 5.23, 15.04], [2.29, 3.88, 14.13], [6.75, 6.51, 15.96], [2.28, 3.95, 16.91], [4.51, 5.23, 17.83], [6.75, 6.51, 18.76], [2.27, 3.92, 19.67], [4.5, 5.21, 20.6], [6.74, 6.49, 21.52], [2.26, 3.9, 22.46], [4.49, 5.19, 23.38], [6.73, 6.48, 24.28], [2.24, 3.89, 25.24], [4.48, -0.01, 2.92], [8.96, 2.57, 3.88], [6.71, 1.27, 4.77], [4.47, -0.02, 5.7], [8.95, 2.56, 6.63], [6.7, 1.26, 7.54], [4.47, -0.05, 8.48], [8.94, 2.54, 9.36], [6.7, 1.3, 10.22], [4.38, -0.01, 11.27], [8.97, 2.65, 13.2], [4.58, 2.81, 13.03], [4.44, 0.09, 14.14], [6.74, 1.38, 15.16], [8.99, 2.64, 16.0], [4.52, 0.05, 16.92], [6.75, 1.34, 17.84], [8.99, 2.63, 18.77], [4.5, 0.04, 19.67], [6.74, 1.33, 20.6], [8.98, 2.62, 21.52], [4.5, 0.02, 22.46], [6.73, 1.31, 23.38], [8.97, 2.6, 24.28], [4.49, 0.01, 25.24], [6.72, 3.88, 2.92], [11.2, 6.45, 3.88], [8.95, 5.16, 4.78], [6.71, 3.86, 5.71], [11.19, 6.44, 6.65], [8.95, 5.15, 7.54], [6.69, 3.84, 8.47], [11.19, 6.43, 9.49], [8.9, 5.1, 10.21], [6.77, 3.84, 11.33], [6.64, 0.74, 12.69], [9.25, 5.41, 12.67], [6.78, 3.89, 14.07], [8.97, 5.22, 15.17], [11.25, 6.52, 15.89], [6.75, 3.94, 16.92], [9.0, 5.22, 17.85], [11.24, 6.51, 18.75], [6.74, 3.92, 19.67], [8.98, 5.21, 20.61], [11.22, 6.5, 21.52], [6.74, 3.9, 22.46], [8.98, 5.19, 23.38], [11.21, 6.48, 24.28], [6.73, 3.89, 25.24], [2.29, 1.32, 12.65]]}, "run_times": ["search for forms and paths on the learned potential PET-MAD, 20 runs (119 to 129 atoms): 1 to 1,640 s each on 8 vCPUs (AMD EPYC, AMD EPYC 9755, Intel Xeon).", "search for forms and paths on the learned potential PET-MAD, 3 runs (119 to 121 atoms): 28 to 1,588 s each on 16 vCPUs (AMD EPYC, AMD EPYC 9755, Intel Xeon).", "force constants on the learned potential PET-MAD, from which DFT's optimiser starts, 14 runs (119 to 121 atoms): 28 to 134 s each on 8 vCPUs (AMD EPYC, AMD EPYC 9755, Intel Xeon).", "r²SCAN relaxations of forms, paths and saddles in the DFT code, 16 runs (119 to 121 atoms): 11 to 108 s each on one H100.", "r²SCAN single point, with a search for lower electronic states, in the DFT code, 12 runs (119 to 128 atoms): 36 to 44 s each on one H100.", "PBEsol stresses of the perfect crystal, for its lattice, in the DFT code (1 atoms): 4 s on 16 vCPUs (AMD EPYC).", "PBEsol single point, with a search for lower electronic states, in the DFT code, 6 runs (119 to 121 atoms): 21 to 35 s each on one H100.", "RPBE stresses of the perfect crystal, for its lattice, in the DFT code (1 atoms): 5 s on 16 vCPUs (AMD EPYC).", "RPBE single point, with a search for lower electronic states, in the DFT code, 6 runs (119 to 121 atoms): 22 to 29 s each on one H100.", "r²SCAN single point, with a search for lower electronic states, in the DFT code, 8 runs (120 to 128 atoms): 248 to 495 s each on 16 vCPUs (AMD EPYC).", "PBEsol single point, with a search for lower electronic states, in the DFT code, 2 runs (120 to 128 atoms): 88 to 232 s each on 16 vCPUs (AMD EPYC).", "RPBE single point, with a search for lower electronic states, in the DFT code, 2 runs (120 to 128 atoms): 81 to 274 s each on 16 vCPUs (AMD EPYC).", "r²SCAN relaxations of forms, paths and saddles in the DFT code, 5 runs (127 to 128 atoms): 152 to 631 s each on 8 vCPUs (AMD EPYC).", "PBEsol single point, with a search for lower electronic states, in the DFT code, 4 runs (127 to 128 atoms): 13 to 20 s each on one H200.", "RPBE single point, with a search for lower electronic states, in the DFT code, 4 runs (127 to 128 atoms): 18 to 21 s each on one H200."]}